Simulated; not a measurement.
{"formula": "Fr2Al2Sb3", "space_group": "C2/m", "property": "plasma frequency and Fermi velocity", "method": {"name": "r²SCAN+rVV10", "program": "The DFT code and BoltzTraP2 26.3.1", "known_error": "In our tests on 28 metals, its plasma frequencies missed the measured ones by 13% in the median and were mostly too high, most of all in the magnets Fe and FeSn, at 1.7 and 2.6 times the measured."}, "notes": ["BoltzTraP2 interpolated the bands from 6742 irreducible k-points. The sums over the Fermi surface are at 300 K, without spin–orbit coupling. The plasma frequency is Drude's, unscreened. All electrons are taken to have one mean free path λ, which isn't calculated. Correlations that make electrons heavier are left out.", "The remaining notes are on the crystal's structure and ground state.", "Nearly all the compounds of Fr from which the hull is built are copies of like elements' compounds, so a missing competing phase is likelier than usual."], "caution": "Some of these results are doubtful; see the notes after them.", "values": {"plasma_frequency_eV": 1.59, "rms_fermi_velocity_1e5_m_per_s": 4.04, "resistivity_times_mean_free_path_1e-16_ohm_m2": 84.0, "lowest_plasma_frequency_eV": 0.31, "highest_plasma_frequency_eV": 2.67, "resistivity_times_mean_free_path_along_best_axis_1e-16_ohm_m2": 30.7, "resistivity_times_mean_free_path_along_worst_axis_1e-16_ohm_m2": null}, "structure": {"cell": {"a": 20.466, "b": 4.585, "c": 13.401, "beta": 123.76}, "sites": [["Fr", "4i", 0.1343, 0, 0.4867], ["Fr", "4i", 0.2347, 0, 0.8502], ["Al", "4i", 0.0718, 0, 0.1253], ["Al", "4i", 0.4834, 0, 0.2116], ["Sb", "4i", 0.0808, 0, 0.9287], ["Sb", "4i", 0.3698, 0, 0.7448], ["Sb", "4i", 0.4432, 0, 0.3729]], "relaxed_in": "r²SCAN+rVV10", "starting_structure": "a guess, made by putting other elements into another crystal's structure, with its cell estimated from like compounds, by learned potentials and a fit to DFT's volumes"}, "ground_state": {"method": "r²SCAN+rVV10", "program": "dft", "energy_above_hull_meV_per_atom": 31, "magnetic_order": "none"}, "notes_on_the_results": {"notes": ["The plasma frequency is 2.67 eV along b, 0.65 along c and 0.31 normal to the bc plane, with a root mean square of 1.59. On their own k-mesh, these sums have 0.22 states per eV and atom at the Fermi level.", "The resistivity times λ is 30.7 × 10⁻¹⁶ Ω m² along b, 382 at 2° from c and 1700 at 2° from the normal to the bc plane, with a harmonic mean of 84.0. A product of over 999 isn't given as a value, since it is only rough, and the k-mesh's noise can make it far too low.", "Its free electrons move almost only along one direction. Such a metal often opens a gap by a Peierls distortion, which needs a larger cell or less symmetry than the relaxation allows."]}, "run_times": {"this_property": ["r²SCAN+rVV10 single point with band energies, 15 runs (14 atoms, 96 k-points): from 26 s (bands at 111 k-points) to 9.0 min (bands at 1,685 k-points) on 16 vCPUs, summing to 48 min.", "BoltzTraP2, band interpolation and Boltzmann transport, 5 runs (14 atoms, 4 bands): from 2 s (50 irreducible k-points) to 24 s (2,269 irreducible k-points) on 4 vCPUs (AMD EPYC), summing to 35 s.", "BoltzTraP2, band interpolation and Boltzmann transport (14 atoms, 4 bands, 6,742 irreducible k-points): 1.8 min on 32 vCPUs (Intel Xeon).", "Together these used 14 vCPU-hours."]}}